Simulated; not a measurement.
{"formula": "CaRhB", "space_group": "P4/nmm", "property": "Bader charges", "method": {"name": "r²SCAN+rVV10, with Bader's analysis of the density", "program": "our DFT code", "known_error": "In our tests on over 100 crystals, our DFT code's and VASP's mean charges of an element differed by 0.01 e in the median, and by about 0.3 e at most, in perchlorates, where our DFT code's match a calculation with all the electrons."}, "notes": ["A Bader charge is not an oxidation state: in a salt it's usually smaller, and in an alloy it also counts how the atoms share the space.", "Our own script averages the atoms' charges, and gives any maximum of the density on a bond between two like atoms of a non-metal or metalloid to those atoms.", "Electrons between the atoms, as in an electride, count as an atom's unless the density has a maximum there."], "caution": "The crystal's structure or ground state is in some doubt; see the notes after the results.", "values": {"mean_charges_e": {"Ca": 1.11, "Rh": -0.57, "B": -0.54}, "mean_basin_volumes_Å3": {"Ca": 22.7, "Rh": 17.4, "B": 18.1}}, "structure": {"origin_choice": 2, "cell": {"a": 3.829, "c": 7.95}, "sites": [["Ca", "2c", 0.25, 0.25, 0.2977], ["Rh", "2a", 0.75, 0.25, 0], ["B", "2c", 0.25, 0.25, 0.8868]], "relaxed_in": "r²SCAN+rVV10", "starting_structure": "a guess, made by putting other elements into a structure that a learned potential had relaxed, and scaling its cell"}, "ground_state": {"method": "r²SCAN+rVV10", "program": "our DFT code", "energy_above_hull_meV_per_atom": 51, "magnetic_order": "none"}, "notes_on_the_results": {"notes": ["The remaining notes are on the crystal's structure and ground state.", "The ground state's bands, in r²SCAN+rVV10, touch or overlap only slightly, and that functional can close a real gap."]}, "run_times": {"this_property": ["Our DFT code, r²SCAN+rVV10 single point with Bader charges (6 atoms, 810 k-points): 14 s on 4 vCPUs (AMD EPYC)."]}}